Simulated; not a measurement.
{"title": "F dissolved in ε-TaN, between its sites and at its vacancies", "series": ["F in conducting nitrides, at vacancies", "F in conducting nitrides, between the sites", "Light impurities in ε-TaN, at N vacancies", "Light impurities in ε-TaN, at Ta vacancies", "Light impurities in ε-TaN, between the sites"], "method": "Plane-wave PAW DFT in VASP 6.6.1, in a neutral periodic cell of the ideal crystal, of fixed size, with no spin–orbit coupling. The supercells have no spin, though PBEsol tested the guest's main structures for a moment. The learned potentials PET-OMat-S 1.0 and PET-MAD-S 1.6 proposed structures and shaped the optimiser's steps, and give none of the values. r²SCAN relaxed them with quicker settings: a coarse 2×2×2 k-mesh, a smearing of 0.2 eV, a cutoff of 400 eV, and softer PAW datasets, some with fewer semicore shells. Those also gave the guest's force constants, by central differences with the host held still. Its final energies are single points at 500 eV, with the recommended or harder datasets, on a 6×6×5 mesh in the coarse mesh's density (Harris's energy), extrapolated from a smearing of 0.1 eV to none. For those each structure was given any symmetry that it had within 0.1 Å, and stretched to those datasets' lattice, which was relaxed at 800 eV. r²SCAN+rVV10, PBEsol and RPBE gave single points at those structures on the coarse mesh, stretched to each one's own lattice (for r²SCAN+rVV10 only to first order, by the pressure), and take r²SCAN's correction for the mesh and its force constants. Each relaxed its own gases and elements.", "search": "Each potential relaxed the guest from starts all over the crystal and within 2.8 Å of each vacancy, and shook the lowest forms. Forms with a neighbour of another element in the vacancy, and the guest at that neighbour's site, were also sought. r²SCAN screened the unlike low ones by single points, and relaxed the likeliest. A lower form can be missed, and the guest meets no other defect or guest. Twenty random cases were searched again, harder and from another seed but with the same potentials. They gave no lower interstitial, and one trap that was 0.04 eV lower. ", "definitions": "A solution energy is that of putting one guest atom in the crystal, in the lowest form found, and is positive where that costs energy. It's static unless it has the zero-point energies, of the guest and the gas alone. At a vacancy the guest may take the empty site or lie beside it, and the removed atom joins its own pure element (N₂ gas; body-centred cubic Ta), so those energies are lower in a crystal that is poor in that element, and the sites are not for one equilibrium. A binding energy is that gained when an interstitial guest meets a vacancy that is already there. A solubility is the guests per host atom in equilibrium with 1 bar of each named gas, for an ideal gas and guests that don't meet. Above about −2 it only says how far the guest's activity must fall for the solution to be dilute, and any compound that the guest forms with the host would cap it. Values at a temperature count the guest's own harmonic vibrations and its equivalent places, but not the host's vibrations, expansion, melting or changes of phase, which can be worth a decade or two. A relaxation volume is the defect's swelling of the crystal at a fixed shape: the rise in the cell's pressure times its volume, over the bulk modulus for an even scaling of the perfect crystal. A free crystal's can differ much where the crystal is anisotropic or its atoms shift under pressure, and a small one even in sign. The strain energy is roughly what the even swelling would release, and hasn't been taken off.", "known_errors": "We found no sound measurement for this sort of guest and host, so these values are unchecked. In tests, a still finer mesh moved solution and binding energies by up to 0.07 eV (6%) in eight cases, harder datasets at 600 eV by up to 0.04 eV (1%) in six, and a self-consistent density moved five solution energies by up to 0.03 eV (1%). Seventeen metals' vacancies were within 3% of a second program's. The fine mesh's own correction can be 0.6 eV (20 to 60%), so the other methods, which borrow it, aren't wholly independent. The cell's size wasn't tested. Relaxation volumes come from the coarse mesh, and were up to 12% off for five interstitials, and probably about 20% for copper's vacancy, though one doubtful test gave 50%.", "host": {"name": "ε-TaN", "structure": "the hexagonal ε phase", "space_group": "P-62m (189)", "r²SCAN lattice constants, Å": [5.209, 5.209, 2.912], "r²SCAN bulk modulus, under a uniform stretch with no relaxation, GPa": 334, "supercell": "96 sites, about 10 Å or more from their images", "formation energy, eV per atom": {"r²SCAN": -1.33, "r²SCAN+rVV10": -1.4, "PBEsol": -1.34, "RPBE": -0.98}, "r²SCAN mean Bader charges, e": {"Ta": 1.67, "N": -1.67}}, "forms": {"as an interstitial": {"solution energy, eV": {"from F₂ gas": {"static": {"r²SCAN": -1.15, "r²SCAN+rVV10": -1.26, "PBEsol": -0.78, "RPBE": -0.36}, "with zero-point energies": {"r²SCAN": -1.09, "r²SCAN+rVV10": -1.2, "PBEsol": -0.72, "RPBE": -0.3}}, "from HF, leaving H₂": {"static": {"r²SCAN": 1.67, "r²SCAN+rVV10": 1.56, "PBEsol": 2.02, "RPBE": 2.33}, "with zero-point energies": {"r²SCAN": 1.65, "r²SCAN+rVV10": 1.54, "PBEsol": 2.0, "RPBE": 2.32}}}, "agreement": "r²SCAN, r²SCAN+rVV10, PBEsol and RPBE put the static solution energy from F₂ gas from -1.26 to -0.36 eV, a spread of 78% of r²SCAN's value.", "log₁₀ of the solubility in this form": {"under F₂": {"100 °C": {"r²SCAN": 9.9, "r²SCAN+rVV10": 11.4, "PBEsol": 4.9, "RPBE": -0.8}, "400 °C": {"r²SCAN": 3.2, "r²SCAN+rVV10": 4.1, "PBEsol": 0.5, "RPBE": -2.7}, "800 °C": {"r²SCAN": 0.2, "r²SCAN+rVV10": 0.7, "PBEsol": -1.6, "RPBE": -3.6}}, "under HF and H₂": {"100 °C": {"r²SCAN": -27.5, "r²SCAN+rVV10": -25.9, "PBEsol": -32.2, "RPBE": -36.5}, "400 °C": {"r²SCAN": -17.7, "r²SCAN+rVV10": -16.8, "PBEsol": -20.3, "RPBE": -22.7}, "800 °C": {"r²SCAN": -13.0, "r²SCAN+rVV10": -12.5, "PBEsol": -14.7, "RPBE": -16.2}}}, "r²SCAN's lowest form": {"form": "The guest lies 1.94 Å from the nearest site, which is one of Ta.", "guest's nearest atoms' distances, Å": {"Ta": [2.08, 2.08, 2.13, 2.13], "N": [2.35, 2.35, 2.35, 2.35, 2.4, 2.4]}, "guest's Bader charge, e": -0.78, "guest's Bader volume, Å³": 7.1, "quanta of the guest's vibrations, meV": [62, 64, 64], "relaxation volume, Å³": 6.1, "strain energy of the fixed cell, eV": 0.04, "atoms around the guest (x y z from it, Å)": "Ta -0.68 1.19 -1.56; Ta -0.68 1.19 1.56; Ta 2.09 -0.43 0.00; Ta -0.67 -2.02 0.00; N 1.41 1.14 -1.50; N -1.69 -0.65 -1.50; N 1.41 1.14 1.50; N -1.69 -0.65 1.50; N 0.96 -1.66 -1.44; N 0.96 -1.66 1.44; Ta 1.96 2.61 0.00; Ta -3.24 -0.39 0.00"}}, "at the N vacancy": {"solution energy, with the making of the vacancy, eV": {"from F₂ gas": {"static": {"r²SCAN": 2.39, "r²SCAN+rVV10": 2.46, "PBEsol": 2.58, "RPBE": 2.25}, "with zero-point energies": {"r²SCAN": 2.41, "r²SCAN+rVV10": 2.48, "PBEsol": 2.6, "RPBE": 2.27}}, "from HF, leaving H₂": {"static": {"r²SCAN": 5.22, "r²SCAN+rVV10": 5.28, "PBEsol": 5.38, "RPBE": 4.95}, "with zero-point energies": {"r²SCAN": 5.15, "r²SCAN+rVV10": 5.22, "PBEsol": 5.32, "RPBE": 4.89}}}, "binding energy, eV": {"static": {"r²SCAN": 0.18, "r²SCAN+rVV10": 0.16, "PBEsol": 0.26, "RPBE": 0.25}, "with zero-point energies": {"r²SCAN": 0.23, "r²SCAN+rVV10": 0.21, "PBEsol": 0.31, "RPBE": 0.3}}, "log₁₀ of the vacancies per host atom that would trap half of the guests": {"100 °C": {"r²SCAN": -3.8, "r²SCAN+rVV10": -3.5, "PBEsol": -4.9, "RPBE": -4.7}, "400 °C": {"r²SCAN": -2.6, "r²SCAN+rVV10": -2.4, "PBEsol": -3.2, "RPBE": -3.1}, "800 °C": {"r²SCAN": -2.0, "r²SCAN+rVV10": -2.0, "PBEsol": -2.4, "RPBE": -2.4}}, "in r²SCAN": {"form": "The guest is on a site of N, 0.07 Å from its centre.", "guest's nearest atoms' distances, Å": {"Ta": [2.09, 2.3, 2.3, 2.3, 2.3]}, "guest's Bader charge, e": -0.87, "guest's Bader volume, Å³": 8.6, "quanta of the guest's vibrations, meV": [25, 28, 50], "relaxation volume, Å³": 3.8, "strain energy of the fixed cell, eV": 0.01, "atoms around the guest (x y z from it, Å)": "Ta 1.05 -1.81 0.00; Ta -1.71 -0.21 -1.52; Ta 1.04 1.37 -1.52; Ta -1.71 -0.21 1.52; Ta 1.04 1.37 1.52; N -2.15 -1.68 0.00; N 2.53 1.02 0.00; N -2.63 1.01 0.00; N 0.44 2.78 0.00; N -0.04 0.08 -2.90; N -0.04 0.08 2.90; Ta -1.61 2.78 0.00"}}}, "run_times": ["a perfect crystal, relaxed in r²SCAN in VASP, 3 runs (1 to 6 atoms): 60 to 465 s each on 32 vCPUs (AMD EPYC).", "a perfect crystal, relaxed in PBEsol in VASP, 2 runs (1 to 6 atoms): 65 to 263 s each on 32 vCPUs (Intel Xeon).", "a perfect crystal, relaxed in RPBE in VASP, 2 runs (1 to 6 atoms): 53 to 246 s each on 32 vCPUs (AMD EPYC).", "a perfect crystal, relaxed in r²SCAN+rVV10 in VASP, 2 runs (1 to 6 atoms): 73 to 305 s each on 32 vCPUs (AMD EPYC).", "a reference gas, relaxed in r²SCAN in VASP, with its vibrations, 4 runs (2 atoms): 197 to 355 s each on 16 vCPUs (AMD EPYC, Intel Xeon).", "a reference gas, relaxed in PBEsol in VASP, with its vibrations, 4 runs (2 atoms): 131 to 195 s each on 16 vCPUs (AMD EPYC, Intel Xeon).", "a reference gas, relaxed in RPBE in VASP, with its vibrations, 4 runs (2 atoms): 90 to 185 s each on 16 vCPUs (AMD EPYC).", "a reference gas, relaxed in r²SCAN+rVV10 in VASP, with its vibrations, 4 runs (2 atoms): 550 to 1,448 s each on 16 vCPUs (AMD EPYC).", "single points in r²SCAN and r²SCAN+rVV10 in VASP, with Bader charges by critic2, and r²SCAN's levels on the fine mesh, 11 runs (95 to 97 atoms): 1,438 to 8,135 s each on 32 vCPUs (AMD EPYC, Intel Xeon).", "a PBEsol single point in VASP, on the coarse mesh, 11 runs (95 to 97 atoms): 300 to 482 s each on 16 vCPUs (AMD EPYC, Intel Xeon).", "a RPBE single point in VASP, on the coarse mesh, 11 runs (95 to 97 atoms): 339 to 803 s each on 16 vCPUs (AMD EPYC, Intel Xeon).", "a search for forms and paths with the learned potential PET-OMat-S 1.0, which only proposes structures (97 atoms): 673 s on 8 vCPUs (Intel Xeon).", "a search for forms and paths with the learned potential PET-MAD-S 1.6, which only proposes structures (97 atoms): 1,316 s on 8 vCPUs (Intel Xeon).", "the choice of the next runs, with any further paths from the learned potential PET-OMat-S 1.0, 8 runs: 2 to 295 s each on 4 vCPUs (AMD EPYC, Intel Xeon).", "a r²SCAN single point in VASP, to screen a proposed structure, 48 runs (95 to 97 atoms): 286 to 672 s each on 16 vCPUs (AMD EPYC, Intel Xeon).", "a r²SCAN relaxation in VASP, with the guest's force constants, 4 runs (96 to 97 atoms): 950 to 1,317 s each on 32 vCPUs (AMD EPYC, Intel Xeon).", "a r²SCAN search for a saddle in VASP, with the guest's force constants and a descent to its ends, 5 runs (97 atoms): 2,294 to 4,134 s each on 32 vCPUs (AMD EPYC, Intel Xeon).", "PBEsol single points in VASP, with and without spin, 4 runs (96 to 97 atoms): 883 to 1,056 s each on 16 vCPUs (AMD EPYC).", "a search for single sites' forms with the learned potential PET-MAD-S 1.6, which only proposes structures, 2 runs (95 atoms): 555 to 1,180 s each on 4 vCPUs (AMD EPYC).", "a search for single sites' forms with the learned potential PET-OMat-S 1.0, which only proposes structures, 2 runs (95 atoms): 402 to 789 s each on 4 vCPUs (AMD EPYC, Intel Xeon).", "a r²SCAN relaxation in VASP, 2 runs (95 atoms): 585 to 725 s each on 32 vCPUs (AMD EPYC, Intel Xeon).", "a search for the guest's forms at a vacancy with the learned potential PET-OMat-S 1.0, which only proposes structures, 4 runs (96 atoms): 167 to 290 s each on 8 vCPUs (AMD EPYC, Intel Xeon).", "a search for the guest's forms at a vacancy with the learned potential PET-MAD-S 1.6, which only proposes structures, 2 runs (96 atoms): 144 to 276 s each on 8 vCPUs (AMD EPYC)."]}